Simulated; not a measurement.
{"material": "amorphous Si₉₂Ta₈ oxynitride with 38% N", "family": "silicate, aluminate and oxynitride glasses", "design": {"Al": 0, "Mg": 0, "Sr": 0, "La": 0, "Y": 0, "Sc": 0, "Ta": 8, "Ti": 0, "nitrogen": 38}, "nominal_atomic_percent": {"Si": 33.9, "Ta": 2.95, "O": 39.16, "N": 24.0}, "method": "One small cell of this glass, which a learned potential quenched from the melt. r²SCAN in the DFT code relaxed the atoms without spin, in a cell whose volume the potential had set, and HSE06 was run on the result. A gap lies between a cell's highest filled and lowest empty levels at Γ, so tail and defect states count. The formation energy is from the elements' crystals and O₂ and N₂ molecules, with no correction. The quench is many orders of magnitude faster than any real melt's, and the glass has no hydrogen or pores, so a deposited film may be denser or lighter. This composition may crystallise, unmix or lose nitrogen when it is really melted.", "check_against_measurements": "None of these values has been checked against measurements.", "atoms_in_the_cell": {"N": 18, "O": 30, "Si": 26, "Ta": 2}, "shows_crystalline_order": false, "formation_energy_ev_per_atom": -2.098, "r2scan_gap_ev": 3.008, "hse06_gap_ev": 4.079, "relaxation": {"converged": true, "steps": 6, "energy_change_ev": -0.111, "largest_force_left_ev_per_angstrom": 0.027}, "structure_from_the_learned_potential": {"cubic_cell_side_angstrom": 9.974, "positions_angstrom": {"N": [[7.234, 2.285, 4.535], [5.873, 9.522, 4.196], [9.646, 3.269, 6.091], [4.312, 6.866, 3.667], [8.735, 0.417, 5.024], [2.741, 2.955, 6.523], [8.861, 5.929, 7.116], [8.232, 1.363, 7.628], [3.758, 4.988, 8.468], [6.921, 9.432, 9.638], [5.788, 4.709, 2.928], [6.001, 4.479, 0.149], [0.787, 8.372, 4.183], [4.884, 8.602, 1.435], [9.462, 1.225, 0.293], [1.102, 4.807, 8.032], [4.896, 7.935, 6.257], [7.145, 6.774, 1.144]], "O": [[0.771, 2.161, 8.261], [0.112, 8.585, 6.661], [3.279, 9.314, 3.431], [0.226, 5.611, 4.726], [2.026, 7.821, 1.765], [4.973, 4.554, 6.223], [8.824, 3.789, 8.997], [7.998, 4.131, 2.305], [3.107, 4.351, 2.716], [7.688, 8.4, 7.434], [8.969, 8.785, 0.949], [3.904, 0.585, 5.817], [4.935, 2.671, 8.47], [0.985, 0.233, 2.358], [1.364, 0.795, 5.447], [4.464, 2.485, 1.266], [9.47, 6.701, 2.48], [4.016, 6.019, 1.078], [6.033, 0.288, 6.982], [6.931, 1.881, 0.271], [7.692, 4.79, 4.929], [2.41, 7.214, 8.932], [2.219, 9.933, 0.113], [5.221, 7.179, 9.263], [1.889, 2.362, 1.341], [3.101, 2.075, 3.769], [2.621, 6.3, 6.383], [8.463, 7.453, 4.989], [9.489, 6.3, 9.815], [7.602, 0.445, 2.376]], "Si": [[9.107, 4.881, 5.72], [5.609, 2.754, 0.047], [3.17, 2.768, 2.272], [7.112, 3.85, 3.736], [7.241, 9.884, 7.972], [2.795, 1.617, 5.329], [1.772, 8.937, 2.961], [8.012, 0.332, 0.791], [9.199, 2.17, 8.852], [8.47, 1.913, 5.91], [1.136, 3.286, 7.153], [4.803, 5.597, 9.645], [5.164, 9.541, 5.829], [4.156, 3.666, 7.393], [2.393, 5.889, 7.956], [6.17, 8.047, 0.387], [1.102, 0.978, 0.917], [9.739, 7.016, 4.025], [8.832, 7.198, 1.072], [9.494, 5.234, 8.581], [7.312, 0.592, 3.949], [4.734, 8.58, 3.182], [6.844, 5.064, 1.55], [4.278, 5.473, 2.645], [0.258, 9.567, 5.327], [8.771, 7.576, 6.615]], "Ta": [[3.14, 8.276, 0.353], [4.35, 6.356, 5.612]]}}, "structure_relaxed_by_dft": {"cubic_cell_side_angstrom": 9.974, "positions_angstrom": {"N": [[7.236, 2.291, 4.523], [5.87, 9.536, 4.2], [9.645, 3.268, 6.109], [4.317, 6.891, 3.672], [8.735, 0.418, 5.02], [2.741, 2.931, 6.536], [8.842, 5.923, 7.108], [8.255, 1.347, 7.624], [3.755, 4.993, 8.459], [6.956, 9.418, 9.638], [5.784, 4.723, 2.917], [6.005, 4.491, 0.132], [0.773, 8.368, 4.172], [4.876, 8.608, 1.429], [9.471, 1.228, 0.287], [1.102, 4.818, 8.018], [4.956, 7.899, 6.224], [7.147, 6.78, 1.142]], "O": [[0.788, 2.162, 8.279], [0.106, 8.578, 6.662], [3.269, 9.334, 3.417], [0.24, 5.611, 4.737], [2.026, 7.821, 1.772], [4.957, 4.524, 6.221], [8.826, 3.79, 8.98], [7.984, 4.125, 2.273], [3.103, 4.358, 2.77], [7.672, 8.396, 7.414], [8.99, 8.782, 0.985], [3.884, 0.538, 5.831], [4.935, 2.667, 8.477], [0.988, 0.242, 2.354], [1.364, 0.782, 5.433], [4.464, 2.515, 1.286], [9.462, 6.669, 2.478], [4.018, 6.012, 1.089], [6.032, 0.288, 6.985], [6.917, 1.886, 0.287], [7.711, 4.795, 4.893], [2.374, 7.222, 8.94], [2.251, 9.928, 0.154], [5.179, 7.207, 9.274], [1.898, 2.372, 1.338], [3.105, 2.059, 3.778], [2.624, 6.325, 6.385], [8.455, 7.455, 4.975], [9.473, 6.314, 9.799], [7.602, 0.436, 2.369]], "Si": [[9.109, 4.876, 5.709], [5.602, 2.766, 0.056], [3.172, 2.78, 2.292], [7.112, 3.851, 3.713], [7.256, 9.879, 7.967], [2.795, 1.598, 5.333], [1.763, 8.953, 2.969], [8.034, 0.323, 0.798], [9.206, 2.176, 8.844], [8.467, 1.914, 5.904], [1.145, 3.281, 7.164], [4.793, 5.599, 9.641], [5.176, 9.532, 5.833], [4.165, 3.657, 7.398], [2.397, 5.908, 7.954], [6.169, 8.044, 0.386], [1.109, 0.998, 0.924], [9.728, 7.0, 4.025], [8.833, 7.197, 1.074], [9.486, 5.237, 8.573], [7.321, 0.598, 3.942], [4.728, 8.606, 3.175], [6.83, 5.068, 1.544], [4.273, 5.48, 2.657], [0.248, 9.553, 5.336], [8.759, 7.573, 6.603]], "Ta": [[3.129, 8.268, 0.372], [4.348, 6.339, 5.598]]}}, "run_times": ["a learned potential's quench at 7 K/ps in LAMMPS, 4 melts to a run, 4 runs (399 to 402 atoms): 3,895 to 3,968 s each on 4 vCPUs (AMD EPYC).", "a learned potential's quench of 6 small cells in LAMMPS (76 atoms): 192 s on 4 vCPUs (AMD EPYC).", "r²SCAN relaxation, 6 runs (76 to 81 atoms): 36 to 64 s each on 16 vCPUs (Intel Xeon).", "r²SCAN single point, 6 runs (76 to 81 atoms): 7 to 17 s each on 16 vCPUs (Intel Xeon).", "HSE06 single point, 6 runs (76 to 81 atoms): 17 to 34 s each on 16 vCPUs (Intel Xeon)."]}